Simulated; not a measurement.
{"formula": "Sc3Ru2Ir", "space_group": "P-3m1", "property": "orbital make-up of the electronic states", "method": {"name": "r²SCAN, with Löwdin's projections of the states", "program": "our DFT code", "known_error": "In our tests on 61 crystals, our DFT code and VASP agreed within 0.05 eV on a centre and 1 point on a share nine times in ten, but another choice of orbitals often changes a share by 10 to 60% of itself, and typically moves a centre by 0.1 eV, or by 0.3 for an early metal's d and 0.7 for a metal's p."}, "notes": ["Our DFT code projects the states on free atoms' orbitals, made orthogonal by Löwdin's method, and our own script averages over energy, so counts and shares are approximate.", "A shell's centre is the mean energy of the middle 80% of its filled states, over all its element's atoms, and its marks are the means around their 10% and 90% points. Its count includes its share of the bonds, so a formally empty shell has one too.", "Energies are from the Fermi level, and states are counted down to −12 eV, or −17 for Sc 3d. A shell may have gaps between its marks, so its centre is a mean and needn't be a level. Weight in a distant band can pull a mark far out, and the centre too.", "Densities of states are of both spins, and are converged to about 5%, except beside narrow peaks and in dips. Those at the Fermi level are averaged over about 0.1 eV, so beside a steep edge they take in its tail.", "The rest of the states lies in shells that aren't named, such as most elements' outer s, or in no orbital, as between the atoms. Most metals' empty p shells aren't projected on, so their neighbours' counts and shares take in part of that weight.", "The d shell of Sc is wide enough to take in part of the neighbours' states, so its weight in the filled states and at the Fermi level can be too high.", "These states are calculated without spin–orbit coupling, which would split Ir 5d."], "caution": "The crystal's structure or ground state is in some doubt; see the notes after the results.", "values": {"filled_shells": {"Sc 3d": {"electrons_per_atom": 1.8, "centre_eV": -2.03, "lower_mark_eV": -3.7, "upper_mark_eV": -0.5}, "Ru 4d": {"electrons_per_atom": 7.6, "centre_eV": -1.66, "lower_mark_eV": -3.2, "upper_mark_eV": -0.6}, "Ir 5d": {"electrons_per_atom": 8.1, "centre_eV": -2.6, "lower_mark_eV": -3.6, "upper_mark_eV": -1.0}}, "states_at_the_fermi_level_per_eV_per_atom": 0.48, "mean_states_per_eV_per_atom_in_ranges_from_the_fermi_level": {"−1.5 to 0 eV": 1.36, "−0.3 to 0 eV": 0.63, "0 to 0.3 eV": 0.45, "0 to 1.5 eV": 0.26}, "shares_at_the_fermi_level_percent": {"Sc 3d": 42, "Ru 4d": 24, "Ir 5d": 6, "the rest": 27}, "states_at_the_fermi_level_per_eV_per_atom_of_its_element": {"Sc 3d": 0.4, "Ru 4d": 0.36, "Ir 5d": 0.19}}, "structure": {"cell": {"a": 4.522, "c": 11.068}, "sites": [["Sc", "2c", 0, 0, 0.2479], ["Sc", "2d", "1/3", "2/3", 0.0816], ["Sc", "2d", "1/3", "2/3", 0.5837], ["Ru", "1a", 0, 0, 0], ["Ru", "1b", 0, 0, 0.5], ["Ru", "2d", "1/3", "2/3", 0.8322], ["Ir", "2d", "1/3", "2/3", 0.3339]], "relaxed_in": "r²SCAN", "starting_structure": "a guess, made by putting other elements into another crystal's structure, and relaxing or resizing it with learned potentials"}, "ground_state": {"method": "r²SCAN", "program": "our DFT code", "energy_above_hull_meV_per_atom": 0, "magnetic_order": "none"}, "notes_on_the_results": {"notes": ["Within 1.5 eV of the Fermi level the density of states, per eV and atom and averaged over about 0.1 eV, is highest (1.95) at −1.40 eV. Within 1.5 eV of the Fermi level it is lowest (0.11) at +1.05 eV.", "The remaining notes are on the crystal's structure and ground state.", "Learned potentials relaxed some other structures of this formula and put them higher, and DFT didn't calculate them, so one may still be lower."]}, "run_times": {"this_property": ["Our DFT code, r²SCAN single point with density of states (12 atoms, 324 k-points, 1,734-point k-mesh for the density of states): 21 s on 16 vCPUs (AMD EPYC)."]}}